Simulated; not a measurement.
{"subject": "Segregation of Si to the Σ17 (530)[001] symmetric tilt boundary of Mo (bcc)", "series": ["Guests at the Σ17 (530)[001] symmetric tilt boundary of Mo (bcc), in which the guest changes", "Si at the grain boundaries of Mo (bcc), in which the boundary changes", "Si at the Σ17 (530)[001] symmetric tilt boundary of bcc metals, in which the host changes"], "method": "Plane-wave PAW r²SCAN, at a cutoff of 450 eV, with no spin–orbit coupling, zero-point energy or entropy. The periodic cell has 144 sites and one guest for every 0.87 nm² of the boundary, 9.5 Å from its images. Its size is fixed, and its second boundary, whose atoms are held, is 13.2 Å away. The learned potential PET-MAD proposed forms at the boundary from 62 starts. r²SCAN relaxed 6 of those forms, mostly the likeliest to be lowest. The perfect crystal, in a cell of 128 sites, was searched likewise. The starts had the guest both on sites and in holes, and an atom that it replaces goes to the perfect crystal. A guest beside a vacancy wasn't tried, and a large one may lie lower there. Relaxations ran to 0.015 eV/Å, looser than the program's default, on 4 k-points with a Gaussian smearing of 0.25 eV. Each energy is a single point on 25 k-points, at a smearing of 0.15 eV, with a search for lower electronic states, extrapolated to no smearing. In those the program solves a few k-points and interpolates to the rest, which isn't its default, and the search's trials take a coarser mesh. The other cells' meshes are about as dense. The other methods are such single points on r²SCAN's lowest structures, scaled to their own volume of Mo: PBEsol (300 eV, lengths × 0.9932) and RPBE (300 eV, lengths × 1.008). Neighbours are an element's atoms up to 1.25 times as far as its nearest. A segregation energy is a form's energy less that of the guest's lowest form in the perfect crystal, so a negative one means that the boundary binds it. Whether the guest would dissolve or precipitate isn't tested.", "known_errors": "In our tests on 14 cases in metals, twice the area moved the lowest segregation energy by 0.04 eV on average (6% of the mean size, and at most 0.20 eV), and the change in the work of separation by 0.05 eV on average (5% of the mean size, and at most 0.39 eV). Harder searches on other potentials found a form over 0.05 eV lower, in the bulk or at the boundary, in none of 40 random cases, and on the faces in 1 of 40.", "lab_check": "This sort missed its lab check, of segregation energies in metals. Differences between guests' enthalpies in one metal were off by 0.43 eV, or 139% of their measured size. The median of three of our higher-energy boundaries stood for a polycrystal. Ours is the lowest site's energy at 0 K, while a measurement is made hot, and averages over many sites.", "clean_boundary": {"method": "r²SCAN", "crystal": "bcc", "sigma": 17, "disorientation_deg": 28.07, "energy_J_m2": 2.053, "excess_volume_A": 0.22, "work_of_separation_J_m2": 4.55, "roomiest_hole_radius_A": 2.0, "roomiest_hole_radius_in_the_bulk_A": 1.76, "repeat_in_coincidence_cells": 1, "found_by": "A search of 2,924 trials on interatomic potentials, ranked by the learned PET-MAD, varied the grains' slide, the boundary's number of atoms and its repeat, at the crystal's composition. r²SCAN relaxed the lowest candidates, and this is the lowest of those that ended soundly, or the simplest that ties with it."}, "in_the_perfect_crystal": [{"form": "in place of Mo", "r²SCAN": {"site_without_the_guest": {"neighbours": "14 Mo at a mean 2.91 Å", "Voronoi_volume_A3": 15.6}, "guest_to_neighbours_A": {"Mo": [2.74, 2.74, 2.74, 2.74, 2.74, 2.74, 2.74, 2.74, 3.11, 3.11, 3.11, 3.11, 3.11, 3.11]}, "guest_Voronoi_volume_A3": 15.6, "largest_move_of_the_host_A": 0.04, "guest_Bader_charge_e": -0.56}}], "at_the_boundary": [{"form": "in place of Mo, 0.5 Å from the plane", "such_places_per_nm2": 6.91, "r²SCAN": {"site_without_the_guest": {"neighbours": "8 Mo at a mean 2.73 Å", "Voronoi_volume_A3": 15.9}, "guest_to_neighbours_A": {"Mo": [2.45, 2.46, 2.62, 2.65, 2.82, 2.84, 2.84, 2.95, 3.02, 3.05]}, "guest_Voronoi_volume_A3": 15.4, "largest_move_of_the_host_A": 0.14, "guest_Bader_charge_e": -0.57, "segregation_energy_eV": -0.64}}, {"form": "in place of Mo, 1.6 Å from the plane (the tightest site)", "such_places_per_nm2": 6.91, "r²SCAN": {"site_without_the_guest": {"neighbours": "8 Mo at a mean 2.71 Å", "Voronoi_volume_A3": 15.4}, "guest_to_neighbours_A": {"Mo": [2.44, 2.5, 2.65, 2.65, 2.66, 2.67, 2.9, 2.95, 2.97]}, "guest_Voronoi_volume_A3": 15.0, "largest_move_of_the_host_A": 0.12, "guest_Bader_charge_e": -0.54, "segregation_energy_eV": -0.54}}, {"form": "interstitial, 0.5 Å from the plane", "such_places_per_nm2": 6.91, "r²SCAN": {"nearest_site_of_the_clean_cell_A": 1.56, "guest_to_neighbours_A": {"Mo": [2.31, 2.33, 2.5, 2.52, 2.56, 2.57, 2.62, 2.66]}, "guest_Voronoi_volume_A3": 12.9, "largest_move_of_the_host_A": 0.78, "guest_Bader_charge_e": -0.52, "segregation_energy_eV": -0.43}}, {"form": "in place of Mo, 2.6 Å from the plane", "such_places_per_nm2": 6.91, "r²SCAN": {"site_without_the_guest": {"neighbours": "12 Mo at a mean 2.85 Å", "Voronoi_volume_A3": 15.5}, "guest_to_neighbours_A": {"Mo": [2.47, 2.54, 2.63, 2.64, 2.69, 2.7, 2.89, 2.91, 2.96, 2.98]}, "guest_Voronoi_volume_A3": 14.9, "largest_move_of_the_host_A": 0.24, "guest_Bader_charge_e": -0.55, "segregation_energy_eV": -0.32}}, {"form": "interstitial, 1.4 Å from the plane", "such_places_per_nm2": 6.91, "r²SCAN": {"nearest_site_of_the_clean_cell_A": 1.17, "guest_to_neighbours_A": {"Mo": [2.31, 2.38, 2.45, 2.58, 2.61, 2.64, 2.69, 2.69, 2.7]}, "guest_Voronoi_volume_A3": 13.3, "largest_move_of_the_host_A": 1.19, "guest_Bader_charge_e": -0.51, "segregation_energy_eV": -0.18}}, {"form": "in place of Mo, 0.7 Å from the plane (the roomiest site)", "such_places_per_nm2": 6.91, "r²SCAN": {"site_without_the_guest": {"neighbours": "13 Mo at a mean 2.99 Å", "Voronoi_volume_A3": 17.6}, "guest_off_that_site_A": 0.42, "guest_to_neighbours_A": {"Mo": [2.62, 2.63, 2.68, 2.74, 2.74, 2.83, 2.88, 2.89, 2.92, 3.19, 3.2]}, "guest_Voronoi_volume_A3": 16.8, "largest_move_of_the_host_A": 0.17, "guest_Bader_charge_e": -0.57, "segregation_energy_eV": -0.07}}], "lowest_form": {"segregation_energy_eV": {"r²SCAN": -0.64, "PBEsol": -0.51, "RPBE": -0.57}, "agreement": "The methods agree on the sign. In r²SCAN, PBEsol and RPBE the boundary binds the guest. They span 0.13 eV, or 20% of the largest."}, "cohesion": {"method": "The cell is parted at the weakest cut that was found for the clean boundary (others may be as weak) by 13 Å of vacuum, with a dipole correction, and relaxed. The change in the work of separation is the guest's energy on the faces less that in its lowest form at the boundary (Rice and Wang's measure), so a positive one strengthens it and a negative one embrittles it. This is ideal brittle parting, with no plasticity, and it matters only as far as the guest gathers there. r²SCAN relaxed 3 of the potential's forms on the faces.", "lab_check": "This sort passed its lab check, of the sign of a guest's effect on cohesion in metals. Most of those measurements are loose, and the size of the change is unchecked.", "with_the_guest_in_its_lowest_form_on_or_just_under_either_face": {"form": "added, 0.3 Å beyond the outermost plane of a face", "r²SCAN": {"guest_to_neighbours_A": {"Mo": [2.51, 2.52, 2.59, 2.59, 2.73, 3.1]}, "largest_move_of_the_host_A": 0.15, "guest_Bader_charge_e": -0.6, "change_in_work_function_eV": 0.13, "segregation_energy_eV": -1.76}, "change_in_work_of_separation_eV_per_guest": {"r²SCAN": -1.12, "PBEsol": -1.06, "RPBE": -1.04}, "at_this_coverage": {"r²SCAN": {"J_m2": -0.21, "percent_of_the_clean_work": -4.5}}, "agreement": "The methods agree on the sign. In r²SCAN, PBEsol and RPBE it lowers the work of separation of the boundary. They span 0.08 eV, or 7% of the largest."}, "with_the_guest_left_where_that_cut_finds_it": {"form": "in place of Mo, in the outermost plane of a face", "r²SCAN": {"site_without_the_guest": {"neighbours": "7 Mo at a mean 2.79 Å"}, "guest_to_neighbours_A": {"Mo": [2.57, 2.57, 2.59, 2.6, 2.81, 3.13, 3.14, 3.16]}, "largest_move_of_the_host_A": 0.07, "guest_Bader_charge_e": -0.57, "change_in_work_function_eV": 0.01, "segregation_energy_eV": -1.54}, "change_in_work_of_separation_eV_per_guest": {"r²SCAN": -0.9, "PBEsol": -0.9, "RPBE": -0.84}, "at_this_coverage": {"r²SCAN": {"J_m2": -0.17, "percent_of_the_clean_work": -3.6}}, "agreement": "The methods agree on the sign. In r²SCAN, PBEsol and RPBE it lowers the work of this parting, which isn't the easiest. They span 0.06 eV, or 7% of the largest."}}, "structure": {"about": "The lowest form at the boundary, relaxed in r²SCAN, in Å, from the guest outwards. The boundary is normal to z.", "cell": [[9.452, 0.0, 0.0], [4.726, 9.186, 0.0], [0.0, 0.0, 26.369]], "atoms": "Si 0.00 0.00 0.00; Mo -1.31 0.34 2.04; Mo 1.27 0.56 -2.04; Mo 1.53 -2.12 -0.11; Mo -1.64 -2.08 -0.04; Mo 1.82 0.29 2.13; Mo -1.88 0.52 -2.06; Mo 0.64 2.50 1.20; Mo -0.31 -1.62 -2.45; Mo -0.52 2.66 -1.35; Mo 3.04 0.13 0.01; Mo 0.29 -1.83 2.44; Mo -3.27 0.14 -0.01; Mo -2.55 2.56 1.28; Mo 2.65 2.71 -1.41; Mo 2.83 -1.63 -2.51; Mo -2.85 -1.81 2.46; Mo 0.35 0.87 4.15; Mo -0.38 1.08 -4.15; Mo -0.56 -4.33 -1.07; Mo -3.48 -1.65 -2.50; Mo 3.46 -1.84 2.47; Mo 0.63 -4.47 1.06; Mo 3.80 2.55 1.22; Mo -1.13 3.01 3.58; Mo 4.41 0.55 -2.06; Mo -4.48 0.32 2.11; Mo 1.20 -1.07 -4.70; Mo 1.16 3.22 -3.63; Mo -1.21 -1.30 4.68; Mo 1.16 -3.76 -3.11; Mo -2.78 0.88 4.15; Mo 2.01 3.00 3.56; Mo 2.78 1.09 -4.17; Mo -1.13 -3.98 3.10; Mo -1.96 -1.08 -4.70; Mo -4.78 -2.10 -0.07; Mo -2.53 -4.47 1.05; Mo -1.99 3.22 -3.63; Mo 1.95 -1.31 4.70; Mo -1.99 -3.76 -3.11; Mo 2.02 -3.97 3.11; Mo 3.51 0.88 4.16; Mo -3.53 1.09 -4.15; Mo -3.71 -4.34 -1.08; Mo -0.39 -3.22 -5.24; Mo 0.39 -3.45 5.21; Mo 4.31 3.23 -3.64; Mo -4.35 -1.31 4.69; Mo 5.78 2.71 -1.39; Mo -1.19 1.40 6.31; Mo -4.27 -3.98 3.10; Mo 1.19 1.64 -6.33; Mo 2.76 -3.23 -5.25; Mo 1.96 1.41 6.31; Mo 0.40 3.56 5.76; Mo -1.96 1.64 -6.33; Mo -2.75 -3.46 5.22; Mo 0.39 -0.76 6.83; Mo -0.39 -0.53 -6.86; Mo -0.40 3.79 -5.78; Mo 5.16 3.00 3.58; Mo -5.11 -1.08 -4.70; Mo -5.15 -3.77 -3.11; Mo -3.54 -3.23 -5.25; Mo -5.67 -4.47 1.07; Mo -2.75 3.56 5.76; Mo -2.76 -0.76 6.83; Mo 2.76 -0.53 -6.86; Mo 2.76 3.80 -5.78; Mo 3.55 3.56 5.75; Mo -3.54 -0.52 -6.85; Mo 3.54 -0.76 6.83; Mo 4.34 1.64 -6.34; Mo 1.18 -2.68 -7.41; Mo -1.18 -2.92 7.39; Mo -1.97 -2.68 -7.42; Mo -6.84 -4.34 -1.07; Mo 1.97 -2.92 7.39; Mo 5.12 1.41 6.31; Mo -5.90 -3.46 5.22; Mo 0.39 1.94 8.47; Mo -0.37 2.20 -8.47; Mo -1.18 4.10 7.92; Mo -4.33 -2.92 7.39; Mo -1.19 -0.22 9.01; Mo 1.21 0.00 -9.01; Mo 5.91 3.79 -5.77; Mo -2.77 1.94 8.47; Mo 1.97 4.10 7.92; Mo 1.18 4.35 -7.95; Mo 2.78 2.20 -8.47; Mo -1.94 0.01 -9.01; Mo 1.96 -0.22 9.01; Mo -1.97 4.35 -7.95; Mo 3.54 1.94 8.47; Mo -5.12 -2.68 -7.41; Mo -3.52 2.20 -8.47; Mo 0.42 -2.37 9.53; Mo -0.45 -2.11 -9.61; Mo -4.34 -0.22 9.01; Mo 4.36 0.00 -9.01; Mo 4.33 4.35 -7.95; Mo -2.73 -2.37 9.53; Mo 2.70 -2.11 -9.61; Mo 5.12 4.10 7.92; Mo -3.60 -2.11 -9.61; Mo 1.11 -4.31 -10.07; Mo -1.24 2.49 10.67; Mo -0.25 0.59 -11.05; Mo -1.15 -4.57 10.06; Mo 1.91 2.49 10.67; Mo 1.29 2.73 -10.71; Mo 0.33 0.30 11.13; Mo -2.04 -4.31 -10.07; Mo -1.86 2.73 -10.71; Mo 2.00 -4.57 10.06; Mo 2.90 0.59 -11.05; Mo -5.88 -2.37 9.53; Mo -2.83 0.30 11.13; Mo -3.40 0.59 -11.05; Mo 3.48 0.30 11.13; Mo -4.30 -4.57 10.06; Mo 4.44 2.73 -10.71; Mo -1.08 -1.86 11.77; Mo 5.06 2.49 10.67; Mo 2.07 -1.86 11.77; Mo -5.19 -4.31 -10.07; Mo 0.87 -1.64 -12.01; Mo -2.28 -1.64 -12.01; Mo -4.23 -1.86 11.77; Mo -0.65 -3.85 -12.13; Mo 0.54 -4.00 12.11; Mo 2.50 -3.85 -12.13; Mo -2.61 -4.00 12.11; Mo -5.43 -1.64 -12.01; Mo -1.44 0.75 -13.18; Mo -3.80 -3.85 -12.13; Mo 1.71 0.75 -13.18; Mo 0.08 2.95 13.06; Mo -3.07 2.95 13.06; Mo 3.24 2.95 13.06; Mo -5.76 -4.00 12.11; Mo 4.86 0.75 -13.18"}, "run_times": ["relaxations with the learned potential PET-MAD, which propose the guest's sites, 3 runs (128 to 144 atoms): 60 to 263 s each on 16 vCPUs (AMD EPYC, Intel Xeon).", "r²SCAN relaxation, 14 runs (128 to 145 atoms): 150 to 576 s each on 8 vCPUs (AMD EPYC).", "r²SCAN single point, with a search for lower electronic states, in the DFT code, 8 runs (128 to 145 atoms): 340 to 1,442 s each on 16 vCPUs (AMD EPYC).", "r²SCAN single point, with a search for lower electronic states, in the DFT code, 4 runs (128 to 145 atoms): 38 to 78 s each on one H200.", "PBEsol stresses of the perfect crystal, for its lattice, in the DFT code (1 atoms): 5 s on 16 vCPUs (AMD EPYC).", "PBEsol single point, with a search for lower electronic states, in the DFT code, 6 runs (128 to 145 atoms): 20 to 33 s each on one H200.", "PBEsol single point, with a search for lower electronic states, in the DFT code (128 atoms): 144 s on 16 vCPUs (AMD EPYC).", "RPBE stresses of the perfect crystal, for its lattice, in the DFT code (1 atoms): 4 s on 16 vCPUs (AMD EPYC).", "RPBE single point, with a search for lower electronic states, in the DFT code, 6 runs (128 to 145 atoms): 19 to 33 s each on one H200.", "RPBE single point, with a search for lower electronic states, in the DFT code (128 atoms): 100 s on 16 vCPUs (AMD EPYC).", "r²SCAN relaxation, in which at least one calculation stopped for want of memory: 581 s on 8 vCPUs (AMD EPYC).", "r²SCAN relaxation, 3 runs (144 to 145 atoms): 14 to 20 s each on one H200.", "r²SCAN relaxation, 2 runs (144 atoms): 447 to 702 s each on 16 vCPUs (AMD EPYC).", "r²SCAN single point, with a search for lower electronic states, in the DFT code, in which at least one calculation stopped for want of memory, 2 runs (144 to 145 atoms): 1,191 to 1,752 s each on 16 vCPUs (AMD EPYC, Intel Xeon)."]}